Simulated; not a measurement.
{"what": "One Xe atom of 25 eV hits amorphous SiO₂ with 1.4 free OH per nm², along the normal, as an ion from a plasma would", "aimed_at": "point 1 of an evenly scattered sequence", "series": "Other records change one of the energy, the projectile, the angle, the aim and the surface.", "method": "Born–Oppenheimer dynamics on r²SCAN forces from plane-wave PAW DFT in VASP, at a cutoff of 400 eV, with the PAW files O_GW_new, Si_GW, H_GW and Xe_GW, the Γ point, Gaussian smearing of 0.08 eV and no dipole correction. Our script moved the atoms by velocity Verlet, with a varying time step. The slab was relaxed in r²SCAN, to forces of 0.12 eV/Å, and starts at rest, with no thermal or zero-point motion. The Xe arrives as a neutral atom with 25 eV far from the surface, and stands for an ion that has been neutralised on its way in. The atoms at the slab's back are on weak springs, with friction and a mass of at least 16 daltons, so that they take up the shock as a deep solid would. Atoms over 6.8 Å to the side of the first contact have a weaker friction, which takes up what would have spread sideways, unless the projectile has touched them or they're off their sites. Spin-polarised states are tried as atoms come loose. They're also tried every 70 steps while a bond is broken. From 321 fs on, up to 32 more trials come every four steps while a recoil of B, C, N, O, S, Se, Mo or W that has been torn from its bonds has no moment, or has come back with a high spin (when a lower one is tried), and up to 20 of them every ten steps while a bond is broken and there's no spin. A torn recoil counts as loose. If a trial's state is lower, and the atom or group that gains the moment is loose, that gets the difference back as motion, having been pulled back by too high a state. Otherwise the difference is lost. Whatever comes clear of the slab is taken out of the cell, and its energy is corrected for the rest of its way by calculating it and the slab apart. The run ends 60 fs after the last atom had 1 eV or was on its way out, or at a limit of time or steps. It goes on for up to 510 fs after the hardest collision while a halogen, or a projectile heavier than He, is driven in and most of the energy is potential, since it may then rebound. If a bond has changed, an atom other than H is over 2 Å from its place, or the slab has gained or lost an atom, it's then relaxed with its back held, which is a sudden quench.", "surface": "The slab was cut from a glass that the learned potential PET-MAD-S 1.6 quenched from the melt, and that r²SCAN+rVV10 relaxed to zero stress. Its lower part is held, and the cut bonds there are capped with H or OH. That potential chose which silanols to condense, and annealed the top, and r²SCAN+rVV10 then chose among several forms. This is one patch of 1.5 nm² of one glass, whose sites differ from each other and from other patches'. It has strained small rings, and hollows about 5 Å deep. Its two silanols are a vicinal pair, with no hydrogen bond. One top Si is strongly flattened, and may be unusually reactive. For this impact it was repeated sideways, to 2 times the area. The cell is Si₅₈O₁₁₆H₁₆, over 290 Å², and 10.0 Å thick. Here only 38 atoms count as its back, and the rest are free.", "known_errors": "This is one trajectory, and no yield or mean. The first collision changes smoothly with the aim and the energy, but what leaves and what damage stays can change wholly with a shift of a few tenths of an Å, as a real surface's vibrations would bring. The surface is undamaged, where one under a plasma is soon disordered. The electrons stay in their ground state, so an ion's neutralisation energy and any heating of the electrons are left out. Along the part of its path that lies no more than 1 Å outside the slab, Lindhard and Scharff's formula puts the projectile's loss to them at 1.2 eV (5% of its energy), which is only a rough guide for so slow an atom, and ignores the slab's gap, which should lessen it. The usual cells' sizes and frictions were tested with the learned potential NEP89 and a ZBL repulsion, on 780 impacts of Ar at 25 to 75 eV on 13 surfaces, against cells of about 800 to 1,500 atoms, which for the amorphous ones were wider but no deeper. The projectile's fate was the same in 97%, and the energy that it kept differed by a mean 0.4% of the impact's. Where either cell lost an atom off its top, both lost as many in about 70%. The counts of broken bonds differed by 28% of their mean. This sort of impact hasn't been checked against measurements.", "doubts": ["Some of these results are doubtful; see the notes after them."], "depths": "Depths count down from the host's top, which is the highest atom of its own elements in the slab at rest, outside any loose molecule, and are negative above that. Bonds are judged by distance.", "first_atoms_near_the_line_of_flight_in_r²SCAN": [{"atom": "O", "depth_Å": 0.64, "off_the_line_by_Å": 0.34, "bonded_to": "2 Si", "its_shortest_bond_Å": 1.64, "Bader_charge_e": -1.59}, {"atom": "Si", "depth_Å": 1.21, "off_the_line_by_Å": 1.46, "bonded_to": "4 O", "its_shortest_bond_Å": 1.63, "Bader_charge_e": 3.21}, {"atom": "Si", "depth_Å": 1.16, "off_the_line_by_Å": 1.74, "bonded_to": "4 O", "its_shortest_bond_Å": 1.62, "Bader_charge_e": 3.22}, {"atom": "O", "depth_Å": 2.79, "off_the_line_by_Å": 1.17, "bonded_to": "2 Si", "its_shortest_bond_Å": 1.6, "Bader_charge_e": -1.62}], "outcome_in_r²SCAN": "The Xe hasn't left by the end, when it's 2.0 Å beneath the host's top, with 0.8 eV of kinetic energy. Once relaxed it lies 0.5 Å beneath the host's top, 3.78 Å from the nearest O. Nothing leaves within 600 fs. Once relaxed, the slab's remaining atoms are within 0.5 Å of their places, and no bond between them is broken or new.", "the_trajectory_in_r²SCAN": {"fs": 600, "steps": 400, "the_projectile's_greatest_depth_Å": 3.38, "its_closest_approaches_Å": {"H": 3.11, "O": 2.11, "Si": 2.15}, "greatest_kinetic_energy_of_one_of_the_slab's_atoms_eV": {"O": {"in_the_trajectory": 3.89, "from_a_head-on_collision_of_two_free_atoms": 9.68}, "Si": {"in_the_trajectory": 1.58, "from_a_head-on_collision_of_two_free_atoms": 14.52}, "H": {"in_the_trajectory": 0.36, "from_a_head-on_collision_of_two_free_atoms": 0.76}}, "where_the_energy_is_at_the_end_eV": {"the_motion_of_all_that_left": 0.0, "the_motion_of_all_that_stayed": 4.91, "potential_energy": 4.17, "taken_up_by_friction": 17.06, "lost_by_the_total's_error": -1.13}, "some_steps": {"columns": ["fs", "the projectile's depth, Å", "its kinetic energy, eV", "its nearest atom, Å", "the slab's kinetic energy, eV", "the potential energy, eV"], "rows": [[1.3, -3.08, 25.03, "O 3.73", 0.0, -0.03], [11.8, -2.44, 24.91, "O 3.10", 0.01, 0.08], [22.3, -1.81, 23.9, "O 2.51", 0.07, 1.01], [34.3, -1.13, 18.94, "O 2.11", 1.66, 4.37], [37.3, -0.97, 17.22, "O 2.11", 2.67, 5.09], [47.8, -0.49, 12.39, "O 2.33", 4.98, 7.62], [64.3, 0.13, 7.45, "Si 2.17", 6.55, 11.0], [85.3, 0.71, 5.03, "Si 2.41", 5.31, 14.58], [176.8, 2.22, 5.13, "O 3.29", 5.7, 11.45], [295.3, 3.31, 0.22, "O 2.74", 8.53, 9.94], [416.8, 3.11, 1.33, "O 3.15", 6.49, 6.56], [578.8, 2.1, 0.7, "O 3.16", 4.32, 4.57]]}}, "the_hardest_collision": {"about": "The step with the greatest force on the projectile, before anything had left. Its potential energy counts from the slab at rest and the projectile far away, and is a single point in each method on r²SCAN's structures.", "fs": 37.3, "depth_Å": -0.97, "nearest_atom": "O", "distance_Å": 2.11, "r²SCAN_force_eV_per_Å": 11.7, "the_projectile's_kinetic_energy_eV": 17.22, "potential_energy_eV": {"r²SCAN": 5.08, "r²SCAN+rVV10": 4.92, "PBEsol": 4.68, "RPBE": 5.61}, "the_methods'_spread": "0.93 eV, which is 4% of the impact's energy"}, "afterwards": {"about": "The slab was relaxed in r²SCAN to forces of 0.06 eV/Å, which can leave a few tenths of an eV of strain. The lasting energy is that of this slab over the untouched slab's and the free projectile's. The other methods' are single points on r²SCAN's structures.", "lasting_energy_eV (negative is downhill)": {"r²SCAN": -0.03, "r²SCAN+rVV10": -0.21, "PBEsol": 0.08, "RPBE": 0.33}, "methods_on_its_sign": "they disagree", "the_projectile's_place": "-3.50 0.55 -0.51"}, "starting_structure": {"about": "36 atoms at and beneath the first contact, relaxed in r²SCAN. All places are in Cartesian Å, with x and y from the aim, and z from the host's top. The line of flight crosses x = y = 0 at z = 2.08.", "cell": [[11.864, 12.041, 0.0], [-12.232, 12.041, 0.0], [0.0, 0.0, 24.0]], "r²SCAN_gap_on_these_k-points_eV": 5.86, "atoms": ["H 4.17 0.26 0.15", "O 4.64 1.09 0.00", "O -0.26 2.53 -0.36", "H -0.20 3.49 -0.50", "O 4.70 3.59 -0.55", "O 0.34 0.05 -0.64", "O 1.33 -2.35 -0.69", "O 2.31 2.00 -0.81", "Si 3.93 2.18 -0.97", "O -1.27 -2.51 -0.99", "O -2.42 -5.01 -1.08", "Si 0.76 1.56 -1.16", "Si 0.03 -1.46 -1.21", "O 2.95 -4.78 -1.60", "O 0.35 -4.40 -1.65", "Si 1.81 -3.58 -1.69", "Si -1.27 -4.01 -1.71", "O 4.24 1.94 -2.58", "O 2.66 -2.59 -2.70", "O -0.20 -1.15 -2.79", "O 0.59 1.72 -2.79", "O -1.62 -4.15 -3.35", "O -1.20 3.53 -3.41", "Si 0.19 2.83 -3.90", "Si -2.58 4.18 -3.97", "O 1.39 3.92 -3.98", "Si 2.94 -1.91 -4.14", "O 4.29 -1.02 -4.16", "O 0.57 -3.23 -4.20", "Si 0.23 -1.64 -4.25", "Si -0.39 -4.51 -4.36", "O -3.61 2.99 -4.38", "O 1.67 -0.95 -4.55", "O -0.95 -1.48 -5.32", "O -0.01 2.28 -5.41", "O -3.10 -0.32 -6.02"]}, "notes_on_the_results": {"doubts": ["The total energy rose by up to 1.13 eV (5% of the impact's energy).", "The run reached its limit of steps at 600 fs, while an atom was still fast or loose or might rebound, so more might yet have happened."]}, "run_times": ["r²SCAN relaxation in VASP, 2 runs (190 atoms): 3,736 to 6,048 s each on 32 vCPUs (Intel Xeon).", "single points of a free atom or molecule in VASP, in several spin states (r²SCAN) (1 atoms): 139 s on 16 vCPUs (AMD EPYC).", "a leg of a r²SCAN trajectory in VASP, 8 runs (191 atoms): 4,879 to 7,530 s each on 32 vCPUs (AMD EPYC, Intel Xeon).", "single points in VASP (r²SCAN, r²SCAN+rVV10, PBEsol, RPBE), 3 runs (190 to 191 atoms): 674 to 921 s each on 32 vCPUs (AMD EPYC, Intel Xeon).", "single points of a free atom or molecule in VASP, in several spin states (r²SCAN, r²SCAN+rVV10, PBEsol, RPBE) (1 atoms): 111 s on 16 vCPUs (AMD EPYC).", "r²SCAN relaxation in VASP, after an impact (191 atoms): 4,187 s on 32 vCPUs (AMD EPYC).", "r²SCAN single point in VASP, with Bader's charges by critic2 (190 atoms): 335 s on 32 vCPUs (AMD EPYC)."]}